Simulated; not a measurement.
{"formula": "MgNi2In2", "space_group": "P-3m1", "property": "Bader charges", "method": {"name": "r²SCAN, with Bader's analysis of the density", "program": "our DFT code", "known_error": "In our tests on over 100 crystals, our DFT code's and VASP's mean charges of an element differed by 0.01 e in the median, and by about 0.3 e at most, in perchlorates, where our DFT code's match a calculation with all the electrons."}, "notes": ["A Bader charge is not an oxidation state: in a salt it's usually smaller, and in an alloy it also counts how the atoms share the space.", "Our own script averages the atoms' charges, and gives any maximum of the density on a bond between two like atoms of a non-metal or metalloid to those atoms.", "Electrons between the atoms, as in an electride, count as an atom's unless the density has a maximum there."], "caution": "The crystal's structure or ground state is in some doubt; see the notes after the results.", "structure": {"cell": {"a": 4.34, "c": 5.229}, "sites": [["Mg", "1a", 0, 0, 0], ["Ni", "2d", "1/3", "2/3", 0.1436], ["In", "2d", "1/3", "2/3", 0.6535]], "relaxed_in": "r²SCAN", "starting_structure": "a guess, made by putting other elements into another crystal's structure, and relaxing or resizing it with learned potentials"}, "values": {"mean_charges_e": {"Mg": 1.56, "Ni": -0.87, "In": 0.09}, "mean_basin_volumes_Å3": {"Mg": 6.0, "Ni": 17.9, "In": 21.7}}, "ground_state": {"method": "r²SCAN", "program": "our DFT code", "energy_above_hull_meV_per_atom": 4, "magnetic_order": "none"}, "notes_on_the_results": {"notes": ["The remaining notes are on the crystal's structure and ground state.", "Learned potentials relaxed some other structures of this formula and put them higher, and DFT didn't calculate them, so one may still be lower."]}, "run_times": {"this_property": ["Our DFT code, r²SCAN single point with Bader charges (5 atoms, 1,152 k-points): 15 s on 4 vCPUs (AMD EPYC)."]}}